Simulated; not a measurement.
{"material": "C2/m CuNbO₃(110) on C2/c Y₂SiO₅(10-1)", "family": "junctions of semiconductors and insulators", "design": {"substrate": "Y2SiO5", "film": "CuNbO3", "fit": 1}, "method": "One abrupt interface between two stoichiometric slabs in vacuum, at 0 K, with the film strained to the substrate. Indices are on the axes of each space group's standard setting. Each crystal was relaxed beforehand in r²SCAN+rVV10 in VASP. The learned potential PET-MAD ranked its faces and endings, and with D3 chose the arrangement, and but for magnetic metals and some other magnets set the film's thinning and inner displacements and each slab's far face, which DFT holds as they are. r²SCAN+rVV10 in our DFT code (PAW, 480 eV, dipole correction) relaxed up to 6 Å on each side of the interface, and the same atoms of each slab alone, for up to three pairs of endings. The values are those of the pair with the highest work of separation less the cost of its two cuts, which is the potential's less what the bare slabs gain in DFT. Band edges are those of the unstrained bulk crystals in HSE06, plus any spin–orbit shift from r²SCAN in VASP, lined up by the atoms' potentials in each slab's middle, and followed to the interface along any field there.", "check_against_measurements": {"summary": "The valence offsets were compared with published measurements on 103 pairs, whatever face was measured, and the conduction offsets on 40, many of them derived from measured gaps. They were 0.91 and 0.93 eV off (root mean square). Half of the valence offsets were within 0.38 eV, but 19 missed by over 1 eV, and the worst by 3.9 eV. Sorted afterwards, those with a face that is said to be made neutral by a partly filled plane, or with a warning of a field, did no better than predicting no change, and those with a gap of over 6 eV were about 1.2 eV off. The work and the dipole are unchecked. About a fifth of the library was added after this comparison: most of its magnets, ordered alloys and semimetals, every crystal of over 24 atoms, and those with Pr, Nd or a noble gas.", "properties": {"valence offset": {"bar": "missed, with a mean error in a change of 0.92 eV, against a bar of 0.35 and 1.76 for predicting no change", "least_change_taken_as_resolved": "0.95 eV"}, "conduction offset": {"bar": "missed, with a mean error in a change of 0.70 eV, against a bar of 0.35 and 1.42 for predicting no change", "least_change_taken_as_resolved": "0.95 eV"}}}, "known_limit": "Our DFT code often warns that a k-mesh, which is shifted off Γ, lacks the crystal's symmetry. For 107 bulk crystals with that warning, the HSE06 gaps were within 0.1 eV of VASP's. Its effect on the slabs is untested.", "warnings": ["Only those faces of Y₂SiO₅ that have small cells were tried, so it may have one of lower energy.", "Nothing tests how far the two crystals would react in time, or whether this interface could be grown. Other faces, endings or oxygen contents can give very different values."], "substrate": {"formula": "Y2SiO5", "space_group": "C2/c", "lattice_lengths_A": [14.412, 6.704, 10.377], "face": "(10-1)", "cells_in_the_ending": 1, "outer_planes_before_relaxing": "O₄, Y₂ at 0.4 Å, Si₂O₂ at 1.0 Å, Y₂O₂ at 1.7 Å", "on_the_relaxed_bare_face": "each element's outermost atom lies at a depth of 0.0 Å for O, 0.7 Å for Y and 0.8 Å for Si", "hse06_gap_eV": 6.56, "r2scan_rvv10_gap_without_spin_orbit_coupling_eV": 5.42, "spin_orbit_coupling_included": true, "bare_ionisation_energy_eV": 8.18, "bare_electron_affinity_eV": 1.62}, "film": {"formula": "CuNbO3", "space_group": "C2/m", "lattice_lengths_A": [9.458, 8.445, 6.685], "face": "(110)", "cells_in_the_ending": 1, "outer_planes_before_relaxing": "O, O at 0.9 Å, CuNbO at 1.4 Å, NbO at 1.7 Å", "on_the_relaxed_bare_face": "each element's outermost atom lies at a depth of 0.0 Å for O, 1.5 Å for Nb and 1.7 Å for Cu", "note": "The lattice lengths are the unstrained crystal's, and the bare levels the strained film's.", "hse06_gap_eV": 2.24, "r2scan_rvv10_gap_without_spin_orbit_coupling_eV": 1.28, "spin_orbit_coupling_included": true, "bare_ionisation_energy_eV": 7.05, "bare_electron_affinity_eV": 4.81}, "fit": "2 cells of CuNbO₃(110) on 1 of Y₂SiO₅(10-1), with [001] along [010], in 83.7 Å² and 288 atoms; the film is strained by +1.0% and −2.2% in the plane and +0.9% along its normal", "values": {"valence_offset_eV": 2.13, "conduction_offset_eV": -2.19, "work_of_separation_J_per_m2": 1.37, "shortest_distance_across_A": 1.92, "interface_dipole_eV": 0.99, "alignment": "straddling (type I), with the lower conduction edge in CuNbO₃ and the higher valence edge in CuNbO₃"}, "standard_errors": {}, "definitions": {"valence_offset_eV": "The film's valence edge less the substrate's.", "conduction_offset_eV": "The film's conduction edge less the substrate's.", "work_of_separation_J_per_m2": "The energy to part the interface into two relaxed slabs, with the film still strained.", "shortest_distance_across_A": "The shortest distance between an atom of the substrate and one of the film.", "interface_dipole_eV": "How far joining raises the film's levels against the substrate's, from where a common vacuum level puts them."}, "search": ["the learned potential PET-MAD, with D3's dispersion, relaxed 64 placings of 4 pairs of endings, and has a work of separation of 1.43 J/m² for this one", "Y₂SiO₅ ends, before relaxing and in one cell of its face, in O₄, Y₂ at 0.4 Å, Si₂O₂ at 1.0 Å, Y₂O₂ at 1.7 Å", "CuNbO₃ ends, before relaxing and in one cell of its face, in O, O at 0.9 Å, CuNbO at 1.4 Å, NbO at 1.7 Å"], "other_endings": ["in the same DFT with CuNbO₃ ending in O, CuO at 0.5 Å, CuNbO at 0.9 Å, NbO at 1.2 Å, which ranks 0.16 J/m² behind: valence offset +2.45 eV, conduction offset −1.86 eV, dipole +0.93 eV and work of separation 1.27 J/m², with a bare ionisation energy of 6.66 eV for CuNbO₃ and Nb–O nearest across (its joined cell's furthest atom, of O, moved 1.22 Å; less sure, for states deep in a bare slab's gap and a rearranged joined cell)", "in the same DFT with Y₂SiO₅ ending in O₂, Y₂O₂ at 0.4 Å, Si₂O₂ at 1.2 Å, Y₂O₂ at 1.8 Å, which ranks 0.26 J/m² behind: valence offset +1.63 eV, conduction offset −2.69 eV, dipole +1.50 eV and work of separation 1.23 J/m², with a bare ionisation energy of 7.17 eV for Y₂SiO₅ and Nb–O nearest across (its joined cell's furthest atom, of O, moved 0.99 Å)"], "bonding": "shortest distance across 1.92 Å (Nb–O, the film's atom first); contacts within 1.17 times their covalent radii and 0.7 Å of both atoms' shortest: Nb–O 2.4 per nm² at 1.92–2.10 Å, O–Y 4.8 per nm² at 2.27–2.28 Å", "structure": {"cell_A": [[6.704, 0.0, 0.0], [0.0, 12.488, 0.0], [0.0, 0.0, 60.48]], "symbols": "O O O O Y Y O O Si Si Y Y O O O O O O O O Y Y Si Si O O Y Y O O O O O O O O Y Y O O Si Si Y Y O O O O O O O O Y Y Si Si O O Y Y O O O O O O O O Y Y O O Si Si Y Y O O O O O O O O Y Y Si Si O O Y Y O O O O O O O O Y Y O O Si Si Y Y O O O O O O O O Y Y Si Si O O Y Y O O O O O O O Nb Cu O Nb Cu O O O O Cu Nb O Cu Nb O O O O O O Nb Cu O Nb Cu O O O O Cu Nb O Cu Nb O O O O O O Nb Cu O Nb Cu O O O O Cu Nb O Cu Nb O O O O O O Nb Cu O Nb Cu O O O O Cu Nb O Cu Nb O O O O O O Nb Cu O Nb Cu O O O O Cu Nb O Cu Nb O O O O O O Nb Cu O Nb Cu O O O O Cu Nb O Cu Nb O O O O O O Nb Cu O Nb Cu O O O O Cu Nb O Cu Nb O O O O O O Nb Cu O Nb Cu O O O O Cu Nb O Cu Nb O O O", "substrate_atoms": 128, "positions_from_the_learned_potential_A": [[1.58, 6.9, 7.78], [1.78, 0.65, 7.78], [0.39, 9.42, 7.61], [2.98, 3.18, 7.64], [1.71, 4.81, 8.34], [1.65, 11.05, 8.33], [3.74, 10.59, 8.57], [6.33, 4.35, 8.57], [0.77, 8.1, 8.48], [2.59, 1.86, 8.49], [5.97, 2.32, 9.28], [4.08, 8.55, 9.29], [1.82, 8.75, 9.6], [1.52, 2.51, 9.6], [3.91, 1.32, 9.33], [6.14, 7.56, 9.31], [6.33, 0.09, 9.97], [3.73, 6.33, 9.97], [1.38, 5.3, 10.55], [1.97, 11.54, 10.55], [4.23, 11.78, 10.38], [5.83, 5.54, 10.38], [2.75, 5.92, 11.21], [0.6, 12.17, 11.21], [5.97, 3.35, 11.17], [4.09, 9.59, 11.17], [1.71, 9.34, 11.74], [1.65, 3.1, 11.74], [3.37, 4.61, 11.95], [6.68, 10.86, 11.94], [2.44, 7.16, 12.18], [0.92, 0.92, 12.18], [4.31, 12.09, 12.7], [5.74, 5.85, 12.7], [3.34, 2.12, 12.98], [0.01, 8.36, 12.98], [4.99, 9.9, 13.17], [5.06, 3.65, 13.17], [0.65, 3.32, 13.65], [2.7, 9.57, 13.65], [3.96, 0.81, 13.73], [6.09, 7.05, 13.73], [2.5, 7.41, 14.4], [0.85, 1.17, 14.4], [5.29, 1.43, 14.47], [4.77, 7.67, 14.47], [0.44, 6.56, 14.87], [2.91, 0.32, 14.87], [2.91, 5.28, 15.07], [0.44, 11.52, 15.07], [4.77, 10.41, 15.47], [5.29, 4.16, 15.47], [0.85, 4.43, 15.55], [2.5, 10.67, 15.55], [6.09, 11.03, 16.22], [3.96, 4.79, 16.22], [2.7, 8.52, 16.29], [0.65, 2.27, 16.29], [5.06, 1.94, 16.77], [4.99, 8.19, 16.77], [0.01, 9.72, 16.96], [3.34, 3.47, 16.96], [5.72, 12.25, 17.21], [4.33, 6.0, 17.21], [0.98, 4.72, 17.8], [2.37, 10.96, 17.8], [6.7, 7.25, 18.05], [3.36, 1.0, 18.05], [1.64, 2.53, 18.24], [1.71, 8.78, 18.24], [4.0, 8.45, 18.72], [6.06, 2.2, 18.72], [0.61, 5.93, 18.79], [2.74, 12.18, 18.79], [5.86, 0.05, 19.46], [4.2, 6.29, 19.46], [1.94, 6.56, 19.54], [1.41, 0.31, 19.54], [3.79, 11.69, 19.94], [6.27, 5.44, 19.94], [6.27, 10.4, 20.14], [3.79, 4.16, 20.14], [1.41, 3.05, 20.54], [1.94, 9.29, 20.54], [4.2, 9.55, 20.61], [5.86, 3.31, 20.61], [2.74, 3.67, 21.28], [0.61, 9.91, 21.28], [6.06, 1.16, 21.36], [4.0, 7.4, 21.36], [1.71, 7.07, 21.84], [1.64, 0.82, 21.84], [3.37, 2.34, 21.99], [6.68, 8.61, 22.02], [2.36, 4.89, 22.27], [0.98, 11.1, 22.32], [4.28, 9.8, 22.87], [5.8, 3.55, 22.85], [3.36, 12.34, 23.01], [0.06, 6.09, 23.2], [4.95, 7.61, 23.29], [5.05, 1.4, 23.28], [0.71, 0.99, 23.93], [2.63, 7.42, 23.79], [3.95, 11.06, 23.79], [6.02, 4.79, 23.85], [2.29, 5.27, 24.55], [0.82, 11.34, 24.49], [5.31, 11.68, 24.49], [4.62, 5.44, 24.41], [0.22, 4.37, 25.15], [2.95, 10.72, 25.05], [2.82, 3.15, 25.02], [0.46, 9.27, 25.35], [4.79, 8.1, 25.5], [5.17, 1.88, 25.47], [0.82, 2.25, 25.82], [2.55, 8.43, 25.82], [5.96, 8.84, 26.37], [3.83, 2.57, 26.17], [2.81, 6.35, 26.4], [0.08, 0.48, 27.12], [4.6, 12.13, 26.67], [4.84, 5.8, 26.69], [6.48, 7.53, 27.27], [3.01, 1.25, 26.72], [5.31, 10.12, 27.08], [4.4, 3.71, 27.16], [0.03, 4.0, 52.87], [4.17, 7.2, 51.79], [2.64, 4.67, 51.65], [2.59, 6.6, 51.16], [5.68, 6.44, 51.15], [1.53, 8.13, 51.54], [0.79, 3.71, 51.36], [4.22, 3.95, 50.9], [0.56, 5.69, 50.61], [5.83, 3.21, 50.29], [2.74, 6.49, 49.28], [1.31, 3.81, 49.04], [4.3, 5.66, 48.73], [0.9, 5.7, 48.51], [0.21, 7.46, 48.57], [2.9, 3.12, 48.49], [6.06, 2.89, 48.3], [5.87, 4.95, 48.06], [4.4, 8.61, 47.87], [1.76, 5.66, 46.87], [0.2, 2.99, 46.49], [4.3, 6.35, 45.55], [2.78, 3.73, 45.2], [2.66, 5.74, 45.12], [5.78, 5.58, 44.88], [1.75, 7.43, 44.82], [0.97, 2.88, 44.8], [4.36, 3.07, 44.49], [0.66, 4.88, 44.31], [5.97, 8.6, 43.91], [2.83, 5.58, 43.09], [1.44, 3.06, 42.7], [4.44, 4.86, 42.51], [1.13, 5.05, 42.2], [0.35, 6.74, 42.18], [3.03, 8.6, 42.12], [6.15, 8.44, 41.88], [6.03, 4.21, 41.8], [4.51, 7.84, 41.44], [1.91, 4.96, 40.52], [0.35, 8.53, 40.14], [4.45, 5.65, 39.2], [2.93, 3.03, 38.85], [2.81, 5.04, 38.77], [5.93, 4.88, 38.53], [1.9, 6.73, 38.47], [1.12, 8.42, 38.45], [4.51, 8.61, 38.14], [0.81, 4.17, 37.96], [6.12, 7.9, 37.56], [2.99, 4.88, 36.74], [1.59, 8.6, 36.34], [4.59, 4.16, 36.16], [1.28, 4.35, 35.85], [0.5, 6.04, 35.83], [3.18, 7.9, 35.77], [6.3, 7.74, 35.53], [6.18, 3.51, 35.45], [4.66, 7.14, 35.09], [2.06, 4.25, 34.17], [0.5, 7.83, 33.78], [4.47, 4.94, 32.65], [3.08, 8.54, 32.54], [2.83, 4.28, 32.32], [5.96, 4.14, 32.07], [1.92, 5.98, 32.05], [1.34, 7.75, 32.15], [4.66, 7.89, 31.86], [0.84, 3.43, 31.54], [6.25, 7.18, 31.27], [2.97, 4.12, 30.22], [1.73, 7.83, 29.97], [4.53, 3.4, 29.43], [1.29, 3.66, 29.31], [0.66, 5.48, 29.18], [3.33, 7.05, 29.57], [6.43, 7.12, 29.33], [6.22, 2.67, 29.08], [4.81, 6.23, 28.94], [1.63, 3.42, 27.58], [0.03, 10.25, 52.87], [4.17, 0.95, 51.79], [2.64, 10.92, 51.65], [2.59, 0.35, 51.16], [5.68, 0.2, 51.15], [1.53, 1.89, 51.54], [0.79, 9.95, 51.36], [4.22, 10.19, 50.9], [0.56, 11.93, 50.61], [5.83, 9.45, 50.29], [2.74, 0.24, 49.28], [1.31, 10.05, 49.04], [4.3, 11.9, 48.73], [0.9, 11.94, 48.51], [0.21, 1.22, 48.57], [2.9, 9.36, 48.49], [6.06, 9.14, 48.3], [5.87, 11.2, 48.06], [4.4, 2.36, 47.87], [1.76, 11.9, 46.87], [0.2, 9.23, 46.49], [4.3, 0.1, 45.55], [2.78, 9.97, 45.2], [2.66, 11.98, 45.12], [5.78, 11.82, 44.88], [1.75, 1.19, 44.82], [0.97, 9.13, 44.8], [4.36, 9.32, 44.49], [0.66, 11.12, 44.31], [5.97, 2.36, 43.91], [2.83, 11.82, 43.09], [1.44, 9.3, 42.7], [4.44, 11.1, 42.51], [1.13, 11.3, 42.2], [0.35, 0.5, 42.18], [3.03, 2.35, 42.12], [6.15, 2.2, 41.88], [6.03, 10.45, 41.8], [4.51, 1.59, 41.44], [1.91, 11.2, 40.52], [0.35, 2.29, 40.14], [4.45, 11.89, 39.2], [2.93, 9.27, 38.85], [2.81, 11.28, 38.77], [5.93, 11.12, 38.53], [1.9, 0.49, 38.47], [1.12, 2.18, 38.45], [4.51, 2.37, 38.14], [0.81, 10.42, 37.96], [6.12, 1.66, 37.56], [2.99, 11.12, 36.74], [1.59, 2.36, 36.34], [4.59, 10.4, 36.16], [1.28, 10.6, 35.85], [0.5, 12.29, 35.83], [3.18, 1.65, 35.77], [6.3, 1.5, 35.53], [6.18, 9.75, 35.45], [4.66, 0.89, 35.09], [2.06, 10.5, 34.17], [0.5, 1.59, 33.78], [4.58, 11.08, 32.81], [2.99, 2.31, 32.35], [2.88, 10.65, 32.41], [6.12, 10.4, 32.16], [2.05, 12.32, 32.08], [1.09, 1.49, 32.04], [4.59, 1.65, 31.67], [1.02, 9.71, 31.62], [6.21, 0.87, 31.17], [3.19, 10.38, 30.39], [1.64, 1.62, 29.85], [4.81, 9.77, 29.81], [1.58, 9.84, 29.42], [0.83, 11.58, 29.41], [3.3, 0.94, 29.46], [6.61, 0.71, 29.02], [6.42, 9.1, 29.31], [4.82, 0.09, 28.89], [2.22, 9.61, 27.75]], "relaxed_positions_A": [[1.58, 6.9, 7.78], [1.78, 0.65, 7.78], [0.39, 9.42, 7.61], [2.98, 3.18, 7.64], [1.71, 4.81, 8.34], [1.65, 11.05, 8.33], [3.74, 10.59, 8.57], [6.33, 4.35, 8.57], [0.77, 8.1, 8.48], [2.59, 1.86, 8.49], [5.97, 2.32, 9.28], [4.08, 8.55, 9.29], [1.82, 8.75, 9.6], [1.52, 2.51, 9.6], [3.91, 1.32, 9.33], [6.14, 7.56, 9.31], [6.33, 0.09, 9.97], [3.73, 6.33, 9.97], [1.38, 5.3, 10.55], [1.97, 11.54, 10.55], [4.23, 11.78, 10.38], [5.83, 5.54, 10.38], [2.75, 5.92, 11.21], [0.6, 12.17, 11.21], [5.97, 3.35, 11.17], [4.09, 9.59, 11.17], [1.71, 9.34, 11.74], [1.65, 3.1, 11.74], [3.37, 4.61, 11.95], [6.68, 10.86, 11.94], [2.44, 7.16, 12.18], [0.92, 0.92, 12.18], [4.31, 12.09, 12.7], [5.74, 5.85, 12.7], [3.34, 2.12, 12.98], [0.01, 8.36, 12.98], [4.99, 9.9, 13.17], [5.06, 3.65, 13.17], [0.65, 3.32, 13.65], [2.7, 9.57, 13.65], [3.96, 0.81, 13.73], [6.09, 7.05, 13.73], [2.5, 7.41, 14.4], [0.85, 1.17, 14.4], [5.29, 1.43, 14.47], [4.77, 7.67, 14.47], [0.44, 6.56, 14.87], [2.91, 0.32, 14.87], [2.91, 5.28, 15.07], [0.44, 11.52, 15.07], [4.77, 10.41, 15.47], [5.29, 4.16, 15.47], [0.85, 4.43, 15.55], [2.5, 10.67, 15.55], [6.09, 11.03, 16.22], [3.96, 4.79, 16.22], [2.7, 8.52, 16.29], [0.65, 2.27, 16.29], [5.06, 1.94, 16.77], [4.99, 8.19, 16.77], [0.01, 9.72, 16.96], [3.34, 3.47, 16.96], [5.72, 12.25, 17.21], [4.33, 6.0, 17.21], [0.98, 4.72, 17.8], [2.37, 10.96, 17.8], [6.7, 7.25, 18.05], [3.36, 1.0, 18.05], [1.64, 2.53, 18.24], [1.71, 8.78, 18.24], [4.0, 8.45, 18.72], [6.06, 2.2, 18.72], [0.61, 5.93, 18.79], [2.74, 12.18, 18.79], [5.86, 0.05, 19.46], [4.2, 6.29, 19.46], [1.94, 6.56, 19.54], [1.41, 0.31, 19.54], [3.79, 11.69, 19.94], [6.27, 5.44, 19.94], [6.27, 10.4, 20.14], [3.79, 4.16, 20.14], [1.41, 3.05, 20.54], [1.94, 9.29, 20.54], [4.2, 9.55, 20.61], [5.86, 3.31, 20.61], [2.74, 3.67, 21.28], [0.61, 9.91, 21.28], [6.06, 1.16, 21.36], [4.0, 7.4, 21.36], [1.71, 7.07, 21.84], [1.64, 0.82, 21.84], [3.37, 2.34, 21.99], [6.68, 8.6, 22.02], [2.36, 4.89, 22.27], [0.97, 11.11, 22.32], [4.28, 9.8, 22.86], [5.8, 3.56, 22.85], [3.36, 12.34, 23.0], [0.06, 6.09, 23.19], [4.95, 7.61, 23.29], [5.05, 1.4, 23.28], [0.71, 0.99, 23.92], [2.63, 7.42, 23.79], [3.96, 11.06, 23.79], [6.02, 4.8, 23.85], [2.3, 5.27, 24.55], [0.83, 11.35, 24.5], [5.32, 11.69, 24.48], [4.62, 5.44, 24.4], [0.22, 4.38, 25.15], [2.96, 10.71, 25.05], [2.82, 3.15, 25.0], [0.46, 9.26, 25.32], [4.78, 8.08, 25.5], [5.17, 1.87, 25.46], [0.82, 2.25, 25.81], [2.54, 8.43, 25.81], [5.96, 8.85, 26.35], [3.83, 2.57, 26.15], [2.8, 6.35, 26.4], [0.07, 0.49, 27.12], [4.61, 12.14, 26.67], [4.83, 5.8, 26.7], [6.5, 7.55, 27.26], [3.01, 1.24, 26.69], [5.32, 10.13, 27.06], [4.4, 3.72, 27.13], [0.02, 4.01, 52.85], [4.16, 7.2, 51.77], [2.63, 4.68, 51.63], [2.58, 6.6, 51.14], [5.67, 6.45, 51.13], [1.52, 8.13, 51.52], [0.78, 3.71, 51.35], [4.21, 3.95, 50.88], [0.55, 5.69, 50.59], [5.82, 3.21, 50.27], [2.72, 6.49, 49.26], [1.3, 3.81, 49.02], [4.29, 5.66, 48.72], [0.89, 5.7, 48.49], [0.2, 7.47, 48.55], [2.89, 3.12, 48.48], [6.05, 2.9, 48.28], [5.86, 4.96, 48.05], [4.39, 8.61, 47.85], [1.75, 5.66, 46.85], [0.19, 2.99, 46.47], [4.28, 6.35, 45.54], [2.77, 3.73, 45.19], [2.65, 5.74, 45.1], [5.76, 5.58, 44.86], [1.74, 7.44, 44.8], [0.96, 2.88, 44.79], [4.35, 3.07, 44.47], [0.65, 4.88, 44.29], [5.96, 8.6, 43.89], [2.82, 5.58, 43.07], [1.43, 3.06, 42.68], [4.43, 4.86, 42.5], [1.12, 5.05, 42.18], [0.33, 6.75, 42.17], [3.02, 8.6, 42.1], [6.14, 8.44, 41.87], [6.01, 4.21, 41.78], [4.5, 7.84, 41.42], [1.9, 4.96, 40.5], [0.34, 8.53, 40.12], [4.43, 5.65, 39.18], [2.92, 3.03, 38.83], [2.8, 5.04, 38.75], [5.92, 4.88, 38.51], [1.89, 6.74, 38.45], [1.11, 8.43, 38.43], [4.5, 8.62, 38.12], [0.8, 4.18, 37.94], [6.11, 7.9, 37.54], [2.97, 4.88, 36.72], [1.58, 8.61, 36.33], [4.58, 4.16, 36.14], [1.27, 4.35, 35.83], [0.48, 6.05, 35.81], [3.17, 7.9, 35.75], [6.29, 7.74, 35.51], [6.17, 3.51, 35.43], [4.65, 7.14, 35.07], [2.05, 4.26, 34.15], [0.49, 7.83, 33.77], [4.48, 4.94, 32.68], [3.09, 8.55, 32.53], [2.84, 4.29, 32.31], [5.96, 4.14, 32.07], [1.95, 6.0, 32.02], [1.35, 7.76, 32.13], [4.67, 7.92, 31.86], [0.85, 3.46, 31.52], [6.25, 7.2, 31.25], [3.0, 4.14, 30.21], [1.75, 7.85, 29.96], [4.57, 3.38, 29.53], [1.32, 3.68, 29.29], [0.69, 5.49, 29.17], [3.35, 7.08, 29.54], [6.45, 7.14, 29.32], [6.24, 2.71, 29.06], [4.83, 6.24, 28.95], [1.65, 3.43, 27.57], [0.02, 10.25, 52.85], [4.16, 0.96, 51.77], [2.63, 10.92, 51.63], [2.58, 0.36, 51.14], [5.67, 0.2, 51.13], [1.52, 1.89, 51.52], [0.78, 9.96, 51.35], [4.21, 10.2, 50.88], [0.55, 11.93, 50.59], [5.82, 9.46, 50.27], [2.72, 0.24, 49.26], [1.3, 10.06, 49.02], [4.29, 11.91, 48.72], [0.89, 11.95, 48.49], [0.2, 1.22, 48.55], [2.89, 9.37, 48.48], [6.05, 9.14, 48.28], [5.86, 11.2, 48.05], [4.39, 2.37, 47.85], [1.75, 11.9, 46.85], [0.19, 9.23, 46.47], [4.28, 0.11, 45.54], [2.77, 9.97, 45.19], [2.65, 11.98, 45.1], [5.76, 11.82, 44.86], [1.74, 1.19, 44.8], [0.96, 9.13, 44.79], [4.35, 9.32, 44.47], [0.65, 11.12, 44.29], [5.96, 2.36, 43.89], [2.82, 11.83, 43.07], [1.43, 9.31, 42.68], [4.43, 11.1, 42.5], [1.12, 11.3, 42.18], [0.33, 0.5, 42.17], [3.02, 2.36, 42.1], [6.14, 2.2, 41.87], [6.01, 10.46, 41.78], [4.5, 1.6, 41.42], [1.9, 11.2, 40.5], [0.34, 2.29, 40.12], [4.43, 11.89, 39.18], [2.92, 9.27, 38.83], [2.8, 11.28, 38.75], [5.92, 11.12, 38.51], [1.89, 0.49, 38.45], [1.11, 2.18, 38.43], [4.5, 2.37, 38.12], [0.8, 10.42, 37.94], [6.11, 1.66, 37.54], [2.97, 11.12, 36.72], [1.58, 2.36, 36.33], [4.58, 10.4, 36.14], [1.27, 10.6, 35.83], [0.48, 12.29, 35.81], [3.17, 1.66, 35.75], [6.29, 1.5, 35.51], [6.17, 9.76, 35.43], [4.65, 0.9, 35.07], [2.05, 10.5, 34.15], [0.49, 1.59, 33.77], [4.58, 11.07, 32.79], [3.0, 2.32, 32.35], [2.87, 10.66, 32.39], [6.12, 10.39, 32.17], [2.06, 12.34, 32.05], [1.1, 1.51, 32.02], [4.6, 1.68, 31.66], [1.02, 9.73, 31.61], [6.21, 0.89, 31.16], [3.19, 10.39, 30.38], [1.65, 1.64, 29.84], [4.81, 9.72, 29.85], [1.58, 9.87, 29.4], [0.85, 11.61, 29.39], [3.31, 0.94, 29.46], [6.6, 0.73, 29.02], [6.43, 9.12, 29.31], [4.82, 0.1, 28.89], [2.21, 9.62, 27.73]], "largest_force_eV_per_A": 0.06}, "run_times": ["structure search with the learned potential PET-MAD and D3 (288 atoms): 1,308 s on 16 vCPUs (AMD EPYC).", "r²SCAN+rVV10 potentials and edges of a bulk crystal in our DFT code, 2 runs (20 to 32 atoms): 20 to 22 s each on 16 vCPUs (Intel Xeon).", "HSE06 band edges of a bulk crystal in our DFT code, 2 runs (20 to 32 atoms): 7 to 8 s each on 60 vCPUs (AMD EPYC).", "r²SCAN+rVV10 relaxation of a slab in our DFT code, 3 runs (288 atoms): 934 to 2,363 s each on 60 vCPUs (Intel Xeon).", "r²SCAN+rVV10 single point of a slab in our DFT code, 3 runs (288 atoms): 299 to 762 s each on 60 vCPUs (Intel Xeon).", "r²SCAN+rVV10 relaxation of a slab in our DFT code, 4 runs (128 to 160 atoms): 155 to 1,397 s each on 16 vCPUs (AMD EPYC, Intel Xeon).", "r²SCAN+rVV10 single point of a slab in our DFT code, 4 runs (128 to 160 atoms): 55 to 169 s each on 16 vCPUs (AMD EPYC, Intel Xeon)."]}